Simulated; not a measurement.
{"series": "Whole layers on Mo(110)", "what_changes": "the metal", "about": "These values are gathered from the members' own records, and the series may have further members that aren't given here. A pair of members is compared in the methods that have both. The methods disagree on it if two put it in opposite orders, each by more than any stated margin, and it's otherwise too close to tell if one is within that margin. Signs are counted likewise. A percentage is null where the mean size is within the margin. Agreement between methods doesn't show that they're right.", "quantities": [{"quantity": "layer 1's energy per atom over the bulk metal, in eV", "methods_and_checks": ["Slab DFT in our DFT code, on pseudomorphic layers in the face's smallest cell, whose stacking r²SCAN+rVV10 chose and each method relaxed (VASP's values are single points). A negative first layer wets. This method missed our own mark against measurements. In r²SCAN+rVV10 the first layer's sign gave the observed growth in 29 of 35 pairs, and wrongly said 'wets' in 1 and 'does not wet' in 5, while guessing that metals alone are wetted gets 29. Most of the latter misses are cobalt's. Real growth needn't be in equilibrium, and no nitride or carbide was among those pairs. On twelve of their own faces, metals' layers, which should be zero, were within 0.04 eV of it (about 1% of their cohesive energies). The smallest cell can hold a layer that isn't stable. "], "members": [{"member": "Al", "note": "Its own record lists doubts.", "r²SCAN+rVV10": -0.87, "PBEsol": -0.82, "rev-vdW-DF2": -0.82, "RPBE": -0.73}, {"member": "Au", "r²SCAN+rVV10": -0.59, "PBEsol": -0.63, "rev-vdW-DF2": -0.61, "RPBE": -0.61}, {"member": "Co", "note": "Its own record lists doubts.", "r²SCAN+rVV10": 0.0, "PBEsol": 0.13, "rev-vdW-DF2": 0.08, "RPBE": 0.02}, {"member": "Cu", "r²SCAN+rVV10": -0.17, "PBEsol": -0.2, "rev-vdW-DF2": -0.25, "RPBE": -0.27}, {"member": "Fe", "note": "Its own record lists doubts.", "r²SCAN+rVV10": -0.01, "PBEsol": 0.07, "rev-vdW-DF2": 0.02, "RPBE": -0.04}, {"member": "Ir", "r²SCAN+rVV10": -0.39, "PBEsol": -0.38, "rev-vdW-DF2": -0.42, "RPBE": -0.46}, {"member": "Nb", "note": "Its own record lists doubts.", "r²SCAN+rVV10": -0.41, "PBEsol": -0.38, "rev-vdW-DF2": -0.36, "RPBE": -0.33}, {"member": "Ni", "note": "Its own record lists doubts.", "r²SCAN+rVV10": -0.14, "PBEsol": -0.24, "rev-vdW-DF2": -0.29, "RPBE": -0.31}, {"member": "Os", "r²SCAN+rVV10": 0.32, "PBEsol": 0.31, "rev-vdW-DF2": 0.26, "RPBE": 0.23}, {"member": "Pd", "note": "Its own record lists doubts.", "r²SCAN+rVV10": -0.75, "PBEsol": -0.78, "rev-vdW-DF2": -0.78, "RPBE": -0.8}, {"member": "Re", "r²SCAN+rVV10": 0.19, "PBEsol": 0.22, "rev-vdW-DF2": 0.2, "RPBE": 0.19}, {"member": "Rh", "r²SCAN+rVV10": -0.6, "PBEsol": -0.57, "rev-vdW-DF2": -0.59, "RPBE": -0.65}, {"member": "Ru", "r²SCAN+rVV10": 0.0, "PBEsol": 0.02, "rev-vdW-DF2": -0.01, "RPBE": -0.07}, {"member": "Ta", "r²SCAN+rVV10": -0.26, "PBEsol": -0.26, "rev-vdW-DF2": -0.26, "RPBE": -0.21}, {"member": "Ti", "note": "Its own record lists doubts.", "r²SCAN+rVV10": -0.56, "PBEsol": -0.55, "rev-vdW-DF2": -0.54, "RPBE": -0.45}, {"member": "V", "note": "Its own record lists doubts.", "r²SCAN+rVV10": -0.2, "PBEsol": -0.18, "rev-vdW-DF2": -0.18, "RPBE": -0.18}, {"member": "W", "r²SCAN+rVV10": 0.19, "PBEsol": 0.15, "rev-vdW-DF2": 0.14, "RPBE": 0.16}, {"member": "Zn", "r²SCAN+rVV10": -0.75, "PBEsol": -0.71, "rev-vdW-DF2": -0.72, "RPBE": -0.68}], "agreement": {"margin": 0.04, "PBEsol against r²SCAN+rVV10": {"on_each_member's_sign": {"agree": 15, "disagree": 0, "too_close_to_tell": 3}, "on_each_pair's_order": {"agree": 138, "disagree": 1, "too_close_to_tell": 14}, "mean_difference": 0.0111, "mean_absolute_difference_as_percent_of_the_mean_size": 10.9, "mean_absolute_difference_in_changes_between_members_as_percent_of_their_mean_size": 13.5}, "rev-vdW-DF2 against r²SCAN+rVV10": {"on_each_member's_sign": {"agree": 15, "disagree": 0, "too_close_to_tell": 3}, "on_each_pair's_order": {"agree": 138, "disagree": 1, "too_close_to_tell": 14}, "mean_difference": -0.00722, "mean_absolute_difference_as_percent_of_the_mean_size": 11.4, "mean_absolute_difference_in_changes_between_members_as_percent_of_their_mean_size": 14.5}, "RPBE against r²SCAN+rVV10": {"on_each_member's_sign": {"agree": 15, "disagree": 0, "too_close_to_tell": 3}, "on_each_pair's_order": {"agree": 133, "disagree": 4, "too_close_to_tell": 16}, "mean_difference": -0.0106, "mean_absolute_difference_as_percent_of_the_mean_size": 18.3, "mean_absolute_difference_in_changes_between_members_as_percent_of_their_mean_size": 22.0}}}, {"quantity": "layer 2's energy per atom over the bulk metal, in eV", "methods_and_checks": ["Slab DFT in our DFT code, on pseudomorphic layers in the face's smallest cell, whose stacking r²SCAN+rVV10 chose and each method relaxed (VASP's values are single points). A negative first layer wets. This method missed our own mark against measurements. In r²SCAN+rVV10 the first layer's sign gave the observed growth in 29 of 35 pairs, and wrongly said 'wets' in 1 and 'does not wet' in 5, while guessing that metals alone are wetted gets 29. Most of the latter misses are cobalt's. Real growth needn't be in equilibrium, and no nitride or carbide was among those pairs. On twelve of their own faces, metals' layers, which should be zero, were within 0.04 eV of it (about 1% of their cohesive energies). The smallest cell can hold a layer that isn't stable. "], "members": [{"member": "Al", "note": "Its own record lists doubts.", "r²SCAN+rVV10": -0.17, "PBEsol": -0.15, "rev-vdW-DF2": -0.16, "RPBE": -0.16}, {"member": "Au", "r²SCAN+rVV10": -0.04, "PBEsol": -0.02, "rev-vdW-DF2": -0.02, "RPBE": -0.02}, {"member": "Co", "note": "Its own record lists doubts.", "r²SCAN+rVV10": 0.2, "PBEsol": 0.34, "rev-vdW-DF2": 0.3, "RPBE": 0.24}, {"member": "Cu", "r²SCAN+rVV10": 0.13, "PBEsol": 0.14, "rev-vdW-DF2": 0.1, "RPBE": 0.08}, {"member": "Fe", "note": "Its own record lists doubts.", "r²SCAN+rVV10": 0.02, "PBEsol": 0.12, "rev-vdW-DF2": 0.08, "RPBE": 0.03}, {"member": "Ir", "r²SCAN+rVV10": 0.59, "PBEsol": 0.56, "rev-vdW-DF2": 0.53, "RPBE": 0.53}, {"member": "Nb", "note": "Its own record lists doubts.", "r²SCAN+rVV10": -0.07, "PBEsol": -0.06, "rev-vdW-DF2": -0.07, "RPBE": -0.05}, {"member": "Ni", "note": "Its own record lists doubts.", "r²SCAN+rVV10": 0.42, "PBEsol": 0.49, "rev-vdW-DF2": 0.44, "RPBE": 0.4}, {"member": "Os", "r²SCAN+rVV10": 0.62, "PBEsol": 0.59, "rev-vdW-DF2": 0.57, "RPBE": 0.57}, {"member": "Pd", "note": "Its own record lists doubts.", "r²SCAN+rVV10": 0.05, "PBEsol": 0.06, "rev-vdW-DF2": 0.04, "RPBE": 0.03}, {"member": "Re", "r²SCAN+rVV10": 0.19, "PBEsol": 0.21, "rev-vdW-DF2": 0.2, "RPBE": 0.19}, {"member": "Rh", "r²SCAN+rVV10": 0.44, "PBEsol": 0.51, "rev-vdW-DF2": 0.48, "RPBE": 0.44}, {"member": "Ru", "r²SCAN+rVV10": 0.54, "PBEsol": 0.54, "rev-vdW-DF2": 0.52, "RPBE": 0.51}, {"member": "Ta", "r²SCAN+rVV10": -0.04, "PBEsol": -0.04, "rev-vdW-DF2": -0.05, "RPBE": -0.02}, {"member": "Ti", "note": "Its own record lists doubts.", "r²SCAN+rVV10": 0.04, "PBEsol": 0.08, "rev-vdW-DF2": 0.07, "RPBE": 0.09}, {"member": "V", "note": "Its own record lists doubts.", "r²SCAN+rVV10": -0.17, "PBEsol": -0.09, "rev-vdW-DF2": -0.1, "RPBE": -0.09}, {"member": "W", "r²SCAN+rVV10": 0.03, "PBEsol": 0.03, "rev-vdW-DF2": 0.03, "RPBE": 0.03}, {"member": "Zn", "r²SCAN+rVV10": 0.01, "PBEsol": 0.0, "rev-vdW-DF2": -0.03, "RPBE": -0.03}], "agreement": {"margin": 0.04, "PBEsol against r²SCAN+rVV10": {"on_each_member's_sign": {"agree": 12, "disagree": 0, "too_close_to_tell": 6}, "on_each_pair's_order": {"agree": 130, "disagree": 0, "too_close_to_tell": 23}, "mean_difference": 0.0289, "mean_absolute_difference_as_percent_of_the_mean_size": 17.5, "mean_absolute_difference_in_changes_between_members_as_percent_of_their_mean_size": 17.4}, "rev-vdW-DF2 against r²SCAN+rVV10": {"on_each_member's_sign": {"agree": 11, "disagree": 0, "too_close_to_tell": 7}, "on_each_pair's_order": {"agree": 128, "disagree": 0, "too_close_to_tell": 25}, "mean_difference": 0.00778, "mean_absolute_difference_as_percent_of_the_mean_size": 15.4, "mean_absolute_difference_in_changes_between_members_as_percent_of_their_mean_size": 16.7}, "RPBE against r²SCAN+rVV10": {"on_each_member's_sign": {"agree": 11, "disagree": 0, "too_close_to_tell": 7}, "on_each_pair's_order": {"agree": 130, "disagree": 0, "too_close_to_tell": 23}, "mean_difference": -0.00111, "mean_absolute_difference_as_percent_of_the_mean_size": 13.8, "mean_absolute_difference_in_changes_between_members_as_percent_of_their_mean_size": 14.8}}}, {"quantity": "the first layer buried under the substrate's top one, over lying on it, in eV per atom", "methods_and_checks": ["Slab DFT in our DFT code, on pseudomorphic layers in the face's smallest cell, whose stacking r²SCAN+rVV10 chose and each method relaxed (VASP's values are single points). A negative first layer wets. This method missed our own mark against measurements. In r²SCAN+rVV10 the first layer's sign gave the observed growth in 29 of 35 pairs, and wrongly said 'wets' in 1 and 'does not wet' in 5, while guessing that metals alone are wetted gets 29. Most of the latter misses are cobalt's. Real growth needn't be in equilibrium, and no nitride or carbide was among those pairs. On twelve of their own faces, metals' layers, which should be zero, were within 0.04 eV of it (about 1% of their cohesive energies). The smallest cell can hold a layer that isn't stable. "], "members": [{"member": "Al", "note": "Its own record lists doubts.", "r²SCAN+rVV10": 0.82, "PBEsol": 0.8, "rev-vdW-DF2": 0.8, "RPBE": 0.7}, {"member": "Au", "r²SCAN+rVV10": 1.42, "PBEsol": 1.37, "rev-vdW-DF2": 1.37, "RPBE": 1.43}, {"member": "Co", "note": "Its own record lists doubts.", "r²SCAN+rVV10": 0.69, "PBEsol": 0.35, "rev-vdW-DF2": 0.39, "RPBE": 0.52}, {"member": "Cu", "r²SCAN+rVV10": 1.12, "PBEsol": 1.09, "rev-vdW-DF2": 1.11, "RPBE": 1.13}, {"member": "Fe", "note": "Its own record lists doubts.", "r²SCAN+rVV10": 0.46, "PBEsol": 0.35, "rev-vdW-DF2": 0.38, "RPBE": 0.42}, {"member": "Ir", "r²SCAN+rVV10": 0.42, "PBEsol": 0.39, "rev-vdW-DF2": 0.41, "RPBE": 0.46}, {"member": "Nb", "note": "Its own record lists doubts.", "r²SCAN+rVV10": 0.19, "PBEsol": 0.17, "rev-vdW-DF2": 0.15, "RPBE": 0.13}, {"member": "Ni", "note": "Its own record lists doubts.", "r²SCAN+rVV10": 0.68, "PBEsol": 0.65, "rev-vdW-DF2": 0.68, "RPBE": 0.72}, {"member": "Os", "r²SCAN+rVV10": 0.31, "PBEsol": 0.28, "rev-vdW-DF2": 0.29, "RPBE": 0.33}, {"member": "Pd", "note": "Its own record lists doubts.", "r²SCAN+rVV10": 1.07, "PBEsol": 0.99, "rev-vdW-DF2": 1.0, "RPBE": 1.08}, {"member": "Re", "r²SCAN+rVV10": 0.05, "PBEsol": 0.08, "rev-vdW-DF2": 0.09, "RPBE": 0.09}, {"member": "Rh", "r²SCAN+rVV10": 0.68, "PBEsol": 0.61, "rev-vdW-DF2": 0.62, "RPBE": 0.7}, {"member": "Ru", "r²SCAN+rVV10": 0.49, "PBEsol": 0.43, "rev-vdW-DF2": 0.44, "RPBE": 0.5}, {"member": "Ta", "r²SCAN+rVV10": -0.02, "PBEsol": 0.0, "rev-vdW-DF2": -0.01, "RPBE": -0.03}, {"member": "Ti", "note": "Its own record lists doubts.", "r²SCAN+rVV10": 0.22, "PBEsol": 0.19, "rev-vdW-DF2": 0.17, "RPBE": 0.15}, {"member": "V", "note": "Its own record lists doubts.", "r²SCAN+rVV10": -0.18, "PBEsol": -0.17, "rev-vdW-DF2": -0.17, "RPBE": -0.16}, {"member": "W", "r²SCAN+rVV10": -0.18, "PBEsol": -0.14, "rev-vdW-DF2": -0.13, "RPBE": -0.15}, {"member": "Zn", "r²SCAN+rVV10": 1.35, "PBEsol": 1.3, "rev-vdW-DF2": 1.3, "RPBE": 1.28}], "agreement": {"margin": 0.04, "PBEsol against r²SCAN+rVV10": {"on_each_member's_sign": {"agree": 17, "disagree": 0, "too_close_to_tell": 1}, "on_each_pair's_order": {"agree": 142, "disagree": 1, "too_close_to_tell": 10}, "mean_difference": -0.0472, "mean_absolute_difference_as_percent_of_the_mean_size": 10.1, "mean_absolute_difference_in_changes_between_members_as_percent_of_their_mean_size": 13.0}, "rev-vdW-DF2 against r²SCAN+rVV10": {"on_each_member's_sign": {"agree": 17, "disagree": 0, "too_close_to_tell": 1}, "on_each_pair's_order": {"agree": 142, "disagree": 1, "too_close_to_tell": 10}, "mean_difference": -0.0389, "mean_absolute_difference_as_percent_of_the_mean_size": 8.9, "mean_absolute_difference_in_changes_between_members_as_percent_of_their_mean_size": 12.1}, "RPBE against r²SCAN+rVV10": {"on_each_member's_sign": {"agree": 17, "disagree": 0, "too_close_to_tell": 1}, "on_each_pair's_order": {"agree": 141, "disagree": 0, "too_close_to_tell": 12}, "mean_difference": -0.0161, "mean_absolute_difference_as_percent_of_the_mean_size": 7.6, "mean_absolute_difference_in_changes_between_members_as_percent_of_their_mean_size": 11.1}}}]}